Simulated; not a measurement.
{"formula": "Ra2LuSbO6", "space_group": "Fm-3m", "property": "Bader charges", "method": {"name": "r²SCAN, with Bader's analysis of the density", "program": "our DFT code", "known_error": "In our tests on over 100 crystals, our DFT code's and VASP's mean charges of an element differed by 0.01 e in the median, and by about 0.3 e at most, in perchlorates, where our DFT code's match a calculation with all the electrons."}, "notes": ["A Bader charge is not an oxidation state: in a salt it's usually smaller, and in an alloy it also counts how the atoms share the space.", "Our own script averages the atoms' charges, and gives any maximum of the density on a bond between two like atoms of a non-metal or metalloid to those atoms.", "The values leave out spin–orbit coupling.", "The remaining notes are on the crystal's structure and ground state.", "Nearly all the compounds of Ra from which the hull is built are copies of like elements' compounds, so a missing competing phase is likelier than usual.", "The gap in r²SCAN is typically 20 to 30% too narrow, by our tests."], "structure": {"cell": {"a": 8.456}, "sites": [["Ra", "8c", 0.25, 0.25, 0.25], ["Lu", "4a", 0, 0, 0], ["Sb", "4b", 0.5, 0.5, 0.5], ["O", "24e", 0.2622, 0, 0]], "relaxed_in": "r²SCAN", "starting_structure": "a guess, made by putting other elements into another crystal's structure, with its cell estimated from like compounds, by learned potentials and a fit to DFT's volumes"}, "values": {"mean_charges_e": {"Ra": 1.61, "Lu": 2.2, "Sb": 3.01, "O": -1.41}, "mean_basin_volumes_Å3": {"Ra": 24.7, "Lu": 11.6, "Sb": 8.9, "O": 13.5}}, "ground_state": {"method": "r²SCAN", "program": "our DFT code", "energy_above_hull_meV_per_atom": 0, "magnetic_order": "none"}, "run_times": {"this_property": ["Our DFT code, r²SCAN single point with Bader charges (10 atoms, 7×7×7 k-mesh): 14 s on 4 vCPUs (Intel Xeon)."]}}